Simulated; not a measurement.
{"material": "P-3m1 SnSe₂(0001) on P3₁21 Te(10-10)", "family": "junctions of semiconductors and insulators", "design": {"substrate": "Te", "film": "SnSe2", "fit": 1}, "method": "One abrupt interface between two stoichiometric slabs in vacuum, at 0 K, with the film strained to the substrate. Indices are on the axes of each space group's standard setting. Each crystal was relaxed beforehand in r²SCAN+rVV10 in VASP. The learned potential PET-MAD ranked its faces and endings, and with D3 chose the arrangement, and but for magnetic metals and some other magnets set the film's thinning and inner displacements and each slab's far face, which DFT holds as they are. r²SCAN+rVV10 in our DFT code (PAW, 480 eV, dipole correction) relaxed up to 6 Å on each side of the interface, and the same atoms of each slab alone, for up to three pairs of endings. The values are those of the pair with the highest work of separation less the cost of its two cuts, which is the potential's less what the bare slabs gain in DFT. Band edges are those of the unstrained bulk crystals in HSE06, plus any spin–orbit shift from r²SCAN in VASP, lined up by the atoms' potentials in each slab's middle, and followed to the interface along any field there.", "check_against_measurements": {"summary": "The valence offsets were compared with published measurements on 103 pairs, whatever face was measured, and the conduction offsets on 40, many of them derived from measured gaps. They were 0.91 and 0.93 eV off (root mean square). Half of the valence offsets were within 0.38 eV, but 19 missed by over 1 eV, and the worst by 3.9 eV. Sorted afterwards, those with a face that is said to be made neutral by a partly filled plane, or with a warning of a field, did no better than predicting no change, and those with a gap of over 6 eV were about 1.2 eV off. The work and the dipole are unchecked. About a fifth of the library was added after this comparison: most of its magnets, ordered alloys and semimetals, every crystal of over 24 atoms, and those with Pr, Nd or a noble gas.", "properties": {"valence offset": {"bar": "missed, with a mean error in a change of 0.92 eV, against a bar of 0.35 and 1.76 for predicting no change", "least_change_taken_as_resolved": "0.95 eV"}, "conduction offset": {"bar": "missed, with a mean error in a change of 0.70 eV, against a bar of 0.35 and 1.42 for predicting no change", "least_change_taken_as_resolved": "0.95 eV"}}}, "warnings": ["Nothing tests how far the two crystals would react in time, or whether this interface could be grown. Other faces, endings or oxygen contents can give very different values."], "caution": "Some of these results are doubtful; see the notes after them.", "substrate": {"formula": "Te", "space_group": "P3_121", "lattice_lengths_A": [4.467, 4.467, 5.95], "face": "(10-10)", "cells_in_the_ending": 1, "outer_planes_before_relaxing": "Te, Te at 1.0 Å, Te at 2.1 Å", "hse06_gap_eV": 0.41, "r2scan_rvv10_gap_without_spin_orbit_coupling_eV": 0.34, "spin_orbit_coupling_included": true, "bare_ionisation_energy_eV": 4.7, "bare_electron_affinity_eV": 4.29}, "film": {"formula": "SnSe2", "space_group": "P-3m1", "lattice_lengths_A": [3.835, 3.835, 6.22], "face": "(0001)", "cells_in_the_ending": 1, "outer_planes_before_relaxing": "Se, Sn at 1.6 Å", "on_the_relaxed_bare_face": "each element's outermost atom lies at a depth of 0.0 Å for Se and 1.5 Å for Sn", "note": "The lattice lengths are the unstrained crystal's, and the bare levels the strained film's.", "hse06_gap_eV": 1.27, "r2scan_rvv10_gap_without_spin_orbit_coupling_eV": 0.89, "spin_orbit_coupling_included": true, "bare_ionisation_energy_eV": 6.52, "bare_electron_affinity_eV": 5.25}, "fit": "12 cells of SnSe₂(0001) on 6 of Te(10-10), with [1-210] along [0001], in 159.5 Å² and 252 atoms; the film is strained by +3.5% and +0.9% in the plane and −1.9% along its normal", "values": {"valence_offset_eV": -1.28, "conduction_offset_eV": -0.42, "work_of_separation_J_per_m2": 0.23, "shortest_distance_across_A": 3.39, "interface_dipole_eV": 0.54, "alignment": "a broken gap (type III), with the lower conduction edge in SnSe₂ and the higher valence edge in Te"}, "standard_errors": {"valence_offset_eV": 0.2, "conduction_offset_eV": 0.2, "interface_dipole_eV": 0.2}, "definitions": {"valence_offset_eV": "The film's valence edge less the substrate's.", "conduction_offset_eV": "The film's conduction edge less the substrate's.", "work_of_separation_J_per_m2": "The energy to part the interface into two relaxed slabs, with the film still strained.", "shortest_distance_across_A": "The shortest distance between an atom of the substrate and one of the film.", "interface_dipole_eV": "How far joining raises the film's levels against the substrate's, from where a common vacuum level puts them.", "standard_errors": "Rough allowances for tied endings, a field in a slab, charge in r²SCAN's bands or a semimetal's gap on the k-mesh. They aren't statistical, and leave out the method's own error."}, "search": ["the learned potential PET-MAD, with D3's dispersion, relaxed 32 placings, and has a work of separation of 0.28 J/m² for this one", "Te ends, before relaxing and in one cell of its face, in Te, Te at 1.0 Å, Te at 2.1 Å", "SnSe₂ ends, before relaxing and in one cell of its face, in Se, Sn at 1.6 Å"], "other_endings": [], "bonding": "shortest distance across 3.39 Å (Se–Te, the film's atom first); contacts within 1.17 times their covalent radii and 0.7 Å of both atoms' shortest: none", "structure": {"cell_A": [[0.0, 11.901, 0.0], [-13.4, 0.0, 0.0], [0.0, 0.0, 60.48]], "symbols": "Te Te Te Te Te Te Te Te Te Te Te Te Te Te Te Te Te Te Te Te Te Te Te Te Te Te Te Te Te Te Te Te Te Te Te Te Te Te Te Te Te Te Te Te Te Te Te Te Te Te Te Te Te Te Te Te Te Te Te Te Te Te Te Te Te Te Te Te Te Te Te Te Te Te Te Te Te Te Te Te Te Te Te Te Te Te Te Te Te Te Te Te Te Te Te Te Te Te Te Te Te Te Te Te Te Te Te Te Se Sn Se Se Sn Se Se Sn Se Se Sn Se Se Sn Se Se Sn Se Se Sn Se Se Sn Se Se Sn Se Se Sn Se Se Sn Se Se Sn Se Se Sn Se Se Sn Se Se Sn Se Se Sn Se Se Sn Se Se Sn Se Se Sn Se Se Sn Se Se Sn Se Se Sn Se Se Sn Se Se Sn Se Se Sn Se Se Sn Se Se Sn Se Se Sn Se Se Sn Se Se Sn Se Se Sn Se Se Sn Se Se Sn Se Se Sn Se Se Sn Se Se Sn Se Se Sn Se Se Sn Se Se Sn Se Se Sn Se Se Sn Se Se Sn Se Se Sn Se Se Sn Se Se Sn Se Se Sn Se Se Sn Se Se Sn Se", "substrate_atoms": 108, "positions_from_the_learned_potential_A": [[-6.18, 11.79, 7.31], [-7.86, 1.9, 8.22], [-6.12, 3.88, 9.33], [-8.36, 11.89, 11.23], [-5.65, 1.98, 12.24], [-8.34, 3.97, 13.27], [-6.11, 0.0, 15.08], [-7.88, 1.98, 16.11], [-6.11, 3.97, 17.13], [-8.34, 0.0, 18.95], [-5.65, 1.98, 19.98], [-8.34, 3.97, 21.0], [-6.11, 0.0, 22.82], [-7.88, 1.98, 23.84], [-6.13, 3.98, 24.89], [-8.41, 0.06, 26.73], [-5.71, 2.09, 27.89], [-8.62, 4.05, 28.81], [-6.18, 5.84, 7.31], [-7.86, 7.85, 8.22], [-6.12, 9.83, 9.33], [-8.36, 5.94, 11.23], [-5.65, 7.93, 12.24], [-8.34, 9.92, 13.27], [-6.11, 5.95, 15.08], [-7.88, 7.93, 16.11], [-6.11, 9.92, 17.13], [-8.34, 5.95, 18.95], [-5.65, 7.93, 19.98], [-8.34, 9.92, 21.0], [-6.11, 5.95, 22.82], [-7.88, 7.93, 23.84], [-6.12, 9.92, 24.86], [-8.49, 5.99, 26.78], [-5.8, 7.96, 27.76], [-8.38, 9.99, 28.74], [-1.72, 11.79, 7.31], [-3.4, 1.9, 8.22], [-1.65, 3.88, 9.33], [-3.89, 11.89, 11.23], [-1.18, 1.98, 12.24], [-3.87, 3.97, 13.27], [-1.64, 0.0, 15.08], [-3.42, 1.98, 16.11], [-1.64, 3.97, 17.13], [-3.87, 0.0, 18.95], [-1.18, 1.98, 19.98], [-3.87, 3.97, 21.0], [-1.64, 0.0, 22.82], [-3.42, 1.98, 23.84], [-1.65, 3.97, 24.86], [-4.0, 0.09, 26.75], [-1.26, 2.03, 27.81], [-4.02, 4.11, 28.83], [-1.72, 5.84, 7.31], [-3.4, 7.85, 8.22], [-1.65, 9.83, 9.33], [-3.89, 5.94, 11.23], [-1.18, 7.93, 12.24], [-3.87, 9.92, 13.27], [-1.64, 5.95, 15.08], [-3.42, 7.93, 16.11], [-1.64, 9.92, 17.13], [-3.87, 5.95, 18.95], [-1.18, 7.93, 19.98], [-3.87, 9.92, 21.0], [-1.64, 5.95, 22.82], [-3.42, 7.93, 23.84], [-1.67, 9.93, 24.88], [-3.98, 6.0, 26.75], [-1.27, 8.0, 27.86], [-4.15, 9.99, 28.74], [-10.65, 11.79, 7.31], [-12.33, 1.9, 8.22], [-10.58, 3.88, 9.33], [-12.83, 11.89, 11.23], [-10.12, 1.98, 12.24], [-12.81, 3.97, 13.27], [-10.57, 0.0, 15.08], [-12.35, 1.98, 16.11], [-10.57, 3.97, 17.13], [-12.81, 0.0, 18.95], [-10.12, 1.98, 19.98], [-12.81, 3.97, 21.0], [-10.57, 0.0, 22.82], [-12.35, 1.98, 23.84], [-10.6, 3.98, 24.87], [-12.92, 0.02, 26.76], [-10.25, 2.02, 27.78], [-12.88, 4.01, 28.64], [-10.65, 5.84, 7.31], [-12.33, 7.85, 8.22], [-10.58, 9.83, 9.33], [-12.83, 5.94, 11.23], [-10.12, 7.93, 12.24], [-12.81, 9.92, 13.27], [-10.57, 5.95, 15.08], [-12.35, 7.93, 16.11], [-10.57, 9.92, 17.13], [-12.81, 5.95, 18.95], [-10.12, 7.93, 19.98], [-12.81, 9.92, 21.0], [-10.57, 5.95, 22.82], [-12.35, 7.93, 23.84], [-10.59, 9.93, 24.88], [-12.9, 6.05, 26.7], [-10.18, 8.03, 27.87], [-13.04, 10.04, 28.86], [-11.24, 4.7, 53.17], [-12.36, 6.68, 51.63], [-0.09, 4.7, 50.09], [-11.26, 4.69, 47.11], [-12.38, 6.68, 45.57], [-0.1, 4.69, 44.02], [-11.26, 4.69, 41.01], [-12.38, 6.68, 39.47], [-0.1, 4.69, 37.92], [-11.23, 4.69, 34.97], [-12.36, 6.68, 33.48], [-0.12, 4.72, 31.95], [-4.54, 4.7, 53.17], [-5.66, 6.68, 51.63], [-6.79, 4.7, 50.09], [-4.56, 4.69, 47.11], [-5.68, 6.68, 45.57], [-6.8, 4.69, 44.02], [-4.56, 4.69, 41.01], [-5.68, 6.68, 39.47], [-6.8, 4.69, 37.92], [-4.58, 4.7, 34.93], [-5.67, 6.68, 33.37], [-6.8, 4.7, 31.81], [-7.89, 2.72, 53.17], [-9.01, 4.7, 51.63], [-10.14, 2.72, 50.09], [-7.91, 2.71, 47.11], [-9.03, 4.7, 45.57], [-10.15, 2.71, 44.02], [-7.91, 2.71, 41.01], [-9.03, 4.7, 39.47], [-10.15, 2.71, 37.92], [-7.91, 2.71, 34.91], [-9.03, 4.7, 33.37], [-10.17, 2.72, 31.84], [-11.24, 0.73, 53.17], [-12.36, 2.72, 51.63], [-0.09, 0.73, 50.09], [-11.26, 0.72, 47.11], [-12.38, 2.71, 45.57], [-0.1, 0.73, 44.02], [-11.26, 0.72, 41.01], [-12.38, 2.71, 39.47], [-0.1, 0.73, 37.92], [-11.24, 0.73, 34.96], [-12.38, 2.7, 33.45], [-0.1, 0.75, 31.88], [-1.19, 2.72, 53.17], [-2.31, 4.7, 51.63], [-3.44, 2.72, 50.09], [-1.21, 2.71, 47.11], [-2.33, 4.7, 45.57], [-3.45, 2.71, 44.02], [-1.21, 2.71, 41.01], [-2.33, 4.7, 39.47], [-3.45, 2.71, 37.92], [-1.22, 2.72, 34.99], [-2.35, 4.72, 33.46], [-3.43, 2.7, 31.88], [-4.54, 0.73, 53.17], [-5.66, 2.72, 51.63], [-6.79, 0.73, 50.09], [-4.56, 0.72, 47.11], [-5.68, 2.71, 45.57], [-6.8, 0.73, 44.02], [-4.56, 0.72, 41.01], [-5.68, 2.71, 39.47], [-6.8, 0.73, 37.92], [-4.6, 0.74, 34.94], [-5.69, 2.71, 33.37], [-6.81, 0.72, 31.79], [-7.89, 10.65, 53.17], [-9.01, 0.73, 51.63], [-10.14, 10.65, 50.09], [-7.91, 10.64, 47.11], [-9.03, 0.73, 45.57], [-10.15, 10.64, 44.02], [-7.91, 10.64, 41.01], [-9.03, 0.73, 39.47], [-10.15, 10.64, 37.92], [-7.92, 10.65, 34.91], [-9.03, 0.73, 33.37], [-10.21, 10.65, 31.84], [-11.24, 8.67, 53.17], [-12.36, 10.65, 51.63], [-0.09, 8.67, 50.09], [-11.26, 8.66, 47.11], [-12.38, 10.65, 45.57], [-0.1, 8.66, 44.02], [-11.26, 8.66, 41.01], [-12.38, 10.65, 39.47], [-0.1, 8.66, 37.92], [-11.23, 8.67, 34.96], [-12.38, 10.66, 33.44], [-0.1, 8.64, 31.91], [-1.19, 10.65, 53.17], [-2.31, 0.73, 51.63], [-3.44, 10.65, 50.09], [-1.21, 10.64, 47.11], [-2.33, 0.73, 45.57], [-3.45, 10.64, 44.02], [-1.21, 10.64, 41.01], [-2.33, 0.73, 39.47], [-3.45, 10.64, 37.92], [-1.19, 10.64, 34.98], [-2.3, 0.73, 33.48], [-3.4, 10.67, 31.92], [-4.54, 8.67, 53.17], [-5.66, 10.65, 51.63], [-6.79, 8.67, 50.09], [-4.56, 8.66, 47.11], [-5.68, 10.65, 45.57], [-6.8, 8.66, 44.02], [-4.56, 8.66, 41.01], [-5.68, 10.65, 39.47], [-6.8, 8.66, 37.92], [-4.59, 8.66, 34.93], [-5.69, 10.65, 33.38], [-6.8, 8.67, 31.81], [-7.89, 6.68, 53.17], [-9.01, 8.67, 51.63], [-10.14, 6.68, 50.09], [-7.91, 6.68, 47.11], [-9.03, 8.66, 45.57], [-10.15, 6.68, 44.02], [-7.91, 6.68, 41.01], [-9.03, 8.66, 39.47], [-10.15, 6.68, 37.92], [-7.91, 6.68, 34.9], [-9.03, 8.66, 33.37], [-10.17, 6.67, 31.84], [-1.19, 6.68, 53.17], [-2.31, 8.67, 51.63], [-3.44, 6.68, 50.09], [-1.21, 6.68, 47.11], [-2.33, 8.66, 45.57], [-3.45, 6.68, 44.02], [-1.21, 6.68, 41.01], [-2.33, 8.66, 39.47], [-3.45, 6.68, 37.92], [-1.22, 6.7, 35.0], [-2.34, 8.65, 33.45], [-3.44, 6.7, 31.84]], "relaxed_positions_A": [[-6.18, 11.79, 7.31], [-7.86, 1.9, 8.22], [-6.12, 3.88, 9.33], [-8.36, 11.89, 11.23], [-5.65, 1.98, 12.24], [-8.34, 3.97, 13.27], [-6.11, 0.0, 15.08], [-7.88, 1.98, 16.11], [-6.11, 3.97, 17.13], [-8.34, 0.0, 18.95], [-5.65, 1.98, 19.98], [-8.34, 3.97, 21.0], [-6.11, 0.0, 22.82], [-7.88, 1.98, 23.84], [-6.13, 3.98, 24.88], [-8.38, 0.05, 26.71], [-5.7, 2.07, 27.85], [-8.58, 4.04, 28.75], [-6.18, 5.84, 7.31], [-7.86, 7.85, 8.22], [-6.12, 9.83, 9.33], [-8.36, 5.94, 11.23], [-5.65, 7.93, 12.24], [-8.34, 9.92, 13.27], [-6.11, 5.95, 15.08], [-7.88, 7.93, 16.11], [-6.11, 9.92, 17.13], [-8.34, 5.95, 18.95], [-5.65, 7.93, 19.98], [-8.34, 9.92, 21.0], [-6.11, 5.95, 22.82], [-7.88, 7.93, 23.84], [-6.12, 9.92, 24.86], [-8.46, 5.98, 26.74], [-5.78, 7.93, 27.71], [-8.37, 9.97, 28.69], [-1.72, 11.79, 7.31], [-3.4, 1.9, 8.22], [-1.65, 3.88, 9.33], [-3.89, 11.89, 11.23], [-1.18, 1.98, 12.24], [-3.87, 3.97, 13.27], [-1.64, 0.0, 15.08], [-3.42, 1.98, 16.11], [-1.64, 3.97, 17.13], [-3.87, 0.0, 18.95], [-1.18, 1.98, 19.98], [-3.87, 3.97, 21.0], [-1.64, 0.0, 22.82], [-3.42, 1.98, 23.84], [-1.65, 3.97, 24.86], [-3.97, 0.07, 26.74], [-1.25, 2.01, 27.76], [-4.0, 4.09, 28.78], [-1.72, 5.84, 7.31], [-3.4, 7.85, 8.22], [-1.65, 9.83, 9.33], [-3.89, 5.94, 11.23], [-1.18, 7.93, 12.24], [-3.87, 9.92, 13.27], [-1.64, 5.95, 15.08], [-3.42, 7.93, 16.11], [-1.64, 9.92, 17.13], [-3.87, 5.95, 18.95], [-1.18, 7.93, 19.98], [-3.87, 9.92, 21.0], [-1.64, 5.95, 22.82], [-3.42, 7.93, 23.84], [-1.67, 9.93, 24.88], [-3.94, 5.99, 26.72], [-1.25, 7.97, 27.82], [-4.13, 9.96, 28.69], [-10.65, 11.79, 7.31], [-12.33, 1.9, 8.22], [-10.58, 3.88, 9.33], [-12.83, 11.89, 11.23], [-10.12, 1.98, 12.24], [-12.81, 3.97, 13.27], [-10.57, 0.0, 15.08], [-12.35, 1.98, 16.11], [-10.57, 3.97, 17.13], [-12.81, 0.0, 18.95], [-10.12, 1.98, 19.98], [-12.81, 3.97, 21.0], [-10.57, 0.0, 22.82], [-12.35, 1.98, 23.84], [-10.6, 3.98, 24.87], [-12.89, 0.02, 26.73], [-10.22, 1.99, 27.74], [-12.85, 3.99, 28.61], [-10.65, 5.84, 7.31], [-12.33, 7.85, 8.22], [-10.58, 9.83, 9.33], [-12.83, 5.94, 11.23], [-10.12, 7.93, 12.24], [-12.81, 9.92, 13.27], [-10.57, 5.95, 15.08], [-12.35, 7.93, 16.11], [-10.57, 9.92, 17.13], [-12.81, 5.95, 18.95], [-10.12, 7.93, 19.98], [-12.81, 9.92, 21.0], [-10.57, 5.95, 22.82], [-12.35, 7.93, 23.84], [-10.59, 9.93, 24.87], [-12.87, 6.03, 26.69], [-10.17, 8.01, 27.81], [-13.0, 10.03, 28.79], [-11.24, 4.71, 53.19], [-12.36, 6.69, 51.65], [-0.08, 4.7, 50.11], [-11.26, 4.7, 47.13], [-12.38, 6.68, 45.58], [-0.1, 4.7, 44.04], [-11.26, 4.7, 41.03], [-12.38, 6.68, 39.49], [-0.1, 4.7, 37.94], [-11.23, 4.69, 34.98], [-12.37, 6.68, 33.48], [-0.13, 4.73, 31.94], [-4.54, 4.71, 53.19], [-5.66, 6.69, 51.65], [-6.78, 4.7, 50.11], [-4.56, 4.7, 47.13], [-5.68, 6.68, 45.58], [-6.8, 4.7, 44.04], [-4.56, 4.7, 41.03], [-5.68, 6.68, 39.49], [-6.8, 4.7, 37.94], [-4.59, 4.7, 34.94], [-5.68, 6.69, 33.37], [-6.78, 4.71, 31.81], [-7.89, 2.72, 53.19], [-9.01, 4.71, 51.65], [-10.13, 2.72, 50.11], [-7.91, 2.71, 47.13], [-9.03, 4.7, 45.58], [-10.15, 2.71, 44.04], [-7.91, 2.71, 41.03], [-9.03, 4.7, 39.49], [-10.15, 2.71, 37.94], [-7.91, 2.72, 34.91], [-9.03, 4.7, 33.36], [-10.18, 2.72, 31.83], [-11.24, 0.74, 53.19], [-12.36, 2.72, 51.65], [-0.08, 0.74, 50.11], [-11.26, 0.73, 47.13], [-12.38, 2.72, 45.58], [-0.1, 0.73, 44.04], [-11.26, 0.73, 41.03], [-12.38, 2.72, 39.49], [-0.1, 0.73, 37.94], [-11.24, 0.74, 34.97], [-12.38, 2.71, 33.45], [-0.1, 0.76, 31.89], [-1.19, 2.72, 53.19], [-2.31, 4.71, 51.65], [-3.43, 2.72, 50.11], [-1.21, 2.71, 47.13], [-2.33, 4.7, 45.58], [-3.45, 2.71, 44.04], [-1.21, 2.71, 41.03], [-2.33, 4.7, 39.49], [-3.45, 2.71, 37.94], [-1.22, 2.72, 35.01], [-2.34, 4.71, 33.47], [-3.42, 2.68, 31.89], [-4.54, 0.74, 53.19], [-5.66, 2.72, 51.65], [-6.78, 0.74, 50.11], [-4.56, 0.73, 47.13], [-5.68, 2.72, 45.58], [-6.8, 0.73, 44.04], [-4.56, 0.73, 41.03], [-5.68, 2.72, 39.49], [-6.8, 0.73, 37.94], [-4.61, 0.74, 34.95], [-5.69, 2.71, 33.37], [-6.81, 0.73, 31.79], [-7.89, 10.66, 53.19], [-9.01, 0.74, 51.65], [-10.13, 10.65, 50.11], [-7.91, 10.65, 47.13], [-9.03, 0.73, 45.58], [-10.15, 10.65, 44.04], [-7.91, 10.65, 41.03], [-9.03, 0.73, 39.49], [-10.15, 10.65, 37.94], [-7.93, 10.65, 34.9], [-9.04, 0.74, 33.37], [-10.21, 10.66, 31.84], [-11.24, 8.67, 53.19], [-12.36, 10.66, 51.65], [-0.08, 8.67, 50.11], [-11.26, 8.66, 47.13], [-12.38, 10.65, 45.58], [-0.1, 8.67, 44.04], [-11.26, 8.66, 41.03], [-12.38, 10.65, 39.49], [-0.1, 8.67, 37.94], [-11.23, 8.67, 34.97], [-12.38, 10.66, 33.44], [-0.1, 8.63, 31.92], [-1.19, 10.66, 53.19], [-2.31, 0.74, 51.65], [-3.43, 10.65, 50.11], [-1.21, 10.65, 47.13], [-2.33, 0.73, 45.58], [-3.45, 10.65, 44.04], [-1.21, 10.65, 41.03], [-2.33, 0.73, 39.49], [-3.45, 10.65, 37.94], [-1.19, 10.64, 35.01], [-2.31, 0.74, 33.49], [-3.38, 10.68, 31.91], [-4.54, 8.67, 53.19], [-5.66, 10.66, 51.65], [-6.78, 8.67, 50.11], [-4.56, 8.66, 47.13], [-5.68, 10.65, 45.58], [-6.8, 8.67, 44.04], [-4.56, 8.66, 41.03], [-5.68, 10.65, 39.49], [-6.8, 8.67, 37.94], [-4.6, 8.67, 34.94], [-5.69, 10.66, 33.37], [-6.79, 8.67, 31.8], [-7.89, 6.69, 53.19], [-9.01, 8.67, 51.65], [-10.13, 6.69, 50.11], [-7.91, 6.68, 47.13], [-9.03, 8.67, 45.58], [-10.15, 6.68, 44.04], [-7.91, 6.68, 41.03], [-9.03, 8.67, 39.49], [-10.15, 6.68, 37.94], [-7.92, 6.69, 34.91], [-9.04, 8.66, 33.36], [-10.18, 6.68, 31.83], [-1.19, 6.69, 53.19], [-2.31, 8.67, 51.65], [-3.43, 6.69, 50.11], [-1.21, 6.68, 47.13], [-2.33, 8.67, 45.58], [-3.45, 6.68, 44.04], [-1.21, 6.68, 41.03], [-2.33, 8.67, 39.49], [-3.45, 6.68, 37.94], [-1.23, 6.7, 35.02], [-2.33, 8.66, 33.46], [-3.43, 6.7, 31.86]], "largest_force_eV_per_A": 0.034}, "notes_on_the_results": {"warnings": ["In r²SCAN's narrower gaps the two crystals' bands overlap, so charge that passes between them may make the offsets too small."]}, "run_times": ["structure search with the learned potential PET-MAD and D3 (252 atoms): 424 s on 16 vCPUs (AMD EPYC).", "r²SCAN+rVV10 potentials and edges of a bulk crystal in our DFT code, 2 runs (3 atoms): 4 to 5 s each on 16 vCPUs (AMD EPYC, Intel Xeon).", "HSE06 band edges of a bulk crystal in our DFT code, 2 runs (3 atoms): 6 to 7 s each on 16 vCPUs (AMD EPYC).", "r²SCAN+rVV10 relaxation of a slab in our DFT code (252 atoms): 842 s on 60 vCPUs (AMD EPYC).", "r²SCAN+rVV10 single point of a slab in our DFT code (252 atoms): 210 s on 60 vCPUs (Intel Xeon).", "r²SCAN+rVV10 relaxation of a slab in our DFT code, 2 runs (108 to 144 atoms): 124 to 361 s each on 16 vCPUs (AMD EPYC, Intel Xeon).", "r²SCAN+rVV10 single point of a slab in our DFT code, 2 runs (108 to 144 atoms): 153 to 161 s each on 16 vCPUs (AMD EPYC, Intel Xeon).", "r²SCAN+rVV10 relaxation of a slab in our DFT code, with no result as it stopped with an error, 2 runs: 251 to 309 s each on 16 vCPUs (AMD EPYC, Intel Xeon).", "r²SCAN+rVV10 single point of a slab in our DFT code, with no result as it stopped with an error, 2 runs: 389 to 454 s each on 16 vCPUs (AMD EPYC, Intel Xeon)."]}